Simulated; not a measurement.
{"formula": "MgRh4Ga3", "space_group": "R-3m", "property": "Bader charges", "method": {"name": "r²SCAN, with Bader's analysis of the density", "program": "our DFT code", "known_error": "In our tests on over 100 crystals, our DFT code's and VASP's mean charges of an element differed by 0.01 e in the median, and by about 0.3 e at most, in perchlorates, where our DFT code's match a calculation with all the electrons."}, "notes": ["Sites are numbered by element in the order of the structure's list, and are given only where an element's atoms differ by 0.05 e or more.", "A Bader charge is not an oxidation state: in a salt it's usually smaller, and in an alloy it also counts how the atoms share the space.", "Our own script averages the atoms' charges, and gives any maximum of the density on a bond between two like atoms of a non-metal or metalloid to those atoms.", "Electrons between the atoms, as in an electride, count as an atom's unless the density has a maximum there."], "structure": {"cell": {"a": 4.265, "c": 20.843}, "sites": [["Mg", "3a", 0, 0, 0], ["Rh", "6c", 0, 0, 0.1282], ["Rh", "6c", 0, 0, 0.3784], ["Ga", "3b", 0, 0, 0.5], ["Ga", "6c", 0, 0, 0.2533]], "relaxed_in": "r²SCAN", "starting_structure": "a guess, made by putting other elements into another crystal's structure, and relaxing or resizing it with learned potentials"}, "values": {"mean_charges_e": {"Mg": 1.61, "Rh": -0.84, "Ga": 0.58}, "charges_of_unlike_sites_e": {"Rh1": -0.71, "Rh2": -0.97, "Ga1": 0.67, "Ga2": 0.54}, "mean_basin_volumes_Å3": {"Mg": 4.8, "Rh": 17.7, "Ga": 11.3}}, "ground_state": {"method": "r²SCAN", "program": "our DFT code", "energy_above_hull_meV_per_atom": 0, "magnetic_order": "none"}, "run_times": {"this_property": ["Our DFT code, r²SCAN single point with Bader charges (8 atoms, 864 k-points): 27 s on 4 vCPUs (AMD EPYC)."]}}